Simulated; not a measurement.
{"material": "amorphous Ge₂₆As₁₈Si₁₀S₄₆", "family": "chalcogenide glasses", "design": {"Ge": 26, "As": 18, "Sb": 0, "Si": 10, "Ga": 0, "chalcogens": {"S": 100}}, "nominal_atomic_percent": {"Ge": 26, "As": 18, "Si": 10, "S": 46.0}, "method": "One small cell of this glass, which a learned potential quenched from the melt. r²SCAN-D3 in the DFT code relaxed the atoms without spin, in a cell whose volume the potential had set, and HSE06 was run on the result. A gap lies between a cell's highest filled and lowest empty levels at Γ. The gap without tail states leaves about four orbitals per hundred atoms out of each band. The formation energy is from the elements' crystals, with no correction. The quench is many orders of magnitude faster than any real melt's, and the glass has no hydrogen or pores, so a deposited film may be denser or lighter. This composition may crystallise or unmix when it is really melted. In tests r²SCAN-D3 lowered the potential's resting cells by 20 to 75 meV/atom, so the potential's structures are approximate.", "check_against_measurements": "None of these values has been checked against measurements.", "atoms_in_the_cell": {"As": 14, "Ge": 21, "S": 36, "Si": 8}, "shows_crystalline_order": false, "formation_energy_ev_per_atom": -0.271, "r2scan_gap_ev": 0.752, "r2scan_gap_without_tail_states_ev": 1.814, "hse06_gap_ev": 1.115, "hse06_gap_without_tail_states_ev": 2.286, "relaxation": {"converged": true, "steps": 18, "energy_change_ev": -2.3, "largest_force_left_ev_per_angstrom": 0.03}, "structure_from_the_learned_potential": {"cubic_cell_side_angstrom": 12.767, "positions_angstrom": {"As": [[4.371, 12.375, 10.754], [3.748, 9.744, 7.916], [5.273, 12.405, 3.572], [5.63, 9.971, 4.257], [6.194, 9.737, 8.195], [6.398, 3.436, 6.115], [4.498, 0.805, 7.333], [6.493, 2.498, 9.758], [6.509, 11.521, 9.951], [6.874, 10.999, 6.14], [7.862, 3.676, 8.044], [3.074, 12.002, 8.654], [6.789, 0.512, 8.253], [4.133, 2.662, 9.018]], "Ge": [[9.991, 11.017, 3.35], [7.042, 5.348, 4.641], [8.421, 7.591, 4.723], [5.974, 7.266, 10.156], [10.426, 10.996, 7.222], [3.5, 9.845, 5.447], [4.653, 4.563, 7.389], [4.087, 5.6, 9.802], [3.037, 12.05, 2.751], [0.091, 10.623, 7.908], [11.207, 2.736, 8.449], [8.994, 9.983, 5.418], [4.172, 7.35, 0.43], [8.902, 12.482, 1.599], [7.085, 4.416, 12.283], [7.928, 5.813, 9.334], [11.314, 12.534, 12.024], [10.364, 8.518, 9.482], [6.444, 12.354, 1.454], [0.568, 1.937, 0.75], [4.71, 2.256, 2.525]], "S": [[9.39, 10.492, 9.159], [11.194, 6.179, 1.373], [10.139, 0.604, 7.406], [5.13, 6.054, 3.558], [5.279, 6.847, 6.898], [7.85, 4.248, 2.777], [12.522, 12.527, 1.073], [11.512, 12.422, 4.399], [2.68, 10.737, 0.964], [11.456, 9.582, 2.285], [12.649, 11.705, 10.338], [12.312, 5.449, 10.996], [8.177, 0.982, 4.502], [9.634, 1.88, 1.452], [2.005, 11.298, 4.606], [6.153, 10.311, 0.528], [6.369, 6.77, 12.422], [10.047, 8.225, 11.69], [1.896, 1.525, 11.563], [3.895, 8.809, 11.277], [10.624, 3.028, 4.743], [3.046, 5.386, 12.034], [11.218, 1.834, 10.968], [5.461, 1.332, 0.479], [2.496, 7.907, 4.859], [2.927, 4.704, 5.948], [9.422, 7.009, 8.131], [2.209, 6.707, 9.133], [8.323, 8.084, 2.452], [0.604, 1.827, 8.296], [12.477, 8.553, 8.829], [10.616, 6.965, 4.572], [0.789, 8.135, 12.256], [2.413, 1.427, 2.436], [8.981, 4.951, 11.134], [9.336, 11.634, 12.286]], "Si": [[10.421, 7.76, 2.601], [3.958, 6.438, 5.278], [9.042, 2.616, 3.344], [4.295, 10.589, 12.325], [1.419, 6.444, 11.081], [10.194, 1.007, 5.313], [11.715, 7.06, 12.269], [0.351, 1.075, 10.22]]}}, "structure_relaxed_by_dft": {"cubic_cell_side_angstrom": 12.767, "positions_angstrom": {"As": [[4.401, 12.421, 10.833], [3.553, 9.908, 8.012], [5.146, 12.423, 3.526], [5.618, 10.2, 4.431], [6.051, 9.925, 8.258], [6.422, 3.595, 6.224], [4.009, 0.831, 7.418], [6.103, 2.641, 9.792], [6.518, 11.76, 9.856], [6.886, 11.144, 6.244], [7.776, 3.593, 8.252], [2.898, 12.073, 8.941], [6.376, 0.74, 8.184], [3.737, 2.748, 8.948]], "Ge": [[9.979, 10.909, 3.434], [7.077, 5.518, 4.814], [8.722, 7.492, 4.782], [6.536, 7.593, 10.245], [10.464, 10.881, 7.298], [3.394, 9.998, 5.506], [4.467, 4.419, 7.409], [4.625, 6.423, 8.819], [2.938, 12.015, 2.664], [0.147, 10.659, 7.852], [10.941, 2.464, 8.636], [8.907, 9.921, 5.55], [4.19, 7.127, 0.34], [8.924, 12.419, 1.672], [7.115, 4.231, 12.366], [8.084, 5.735, 9.402], [11.261, 12.396, 11.971], [10.495, 8.246, 9.266], [6.452, 12.351, 1.528], [0.571, 2.047, 0.755], [4.583, 2.247, 2.699]], "S": [[9.233, 10.081, 9.026], [11.456, 6.186, 1.324], [9.805, 0.404, 7.488], [5.369, 6.398, 3.604], [5.266, 7.443, 6.748], [7.856, 4.317, 2.969], [12.375, 12.646, 1.043], [11.396, 12.379, 4.497], [2.548, 10.632, 0.967], [11.519, 9.613, 2.374], [12.709, 11.69, 10.344], [12.589, 5.247, 10.898], [8.045, 0.916, 4.519], [9.525, 1.858, 1.581], [1.922, 11.448, 4.582], [6.139, 10.399, 0.477], [6.447, 6.536, 12.336], [10.246, 7.999, 11.478], [1.89, 1.63, 11.579], [3.94, 8.778, 11.312], [10.493, 2.945, 4.977], [3.268, 5.279, 11.917], [11.2, 1.777, 11.019], [5.495, 1.425, 0.715], [2.504, 8.093, 4.666], [2.969, 4.895, 5.78], [9.822, 6.466, 8.129], [2.333, 6.653, 8.909], [8.485, 7.971, 2.54], [0.442, 1.879, 8.313], [12.542, 8.532, 8.464], [10.876, 6.862, 4.552], [0.974, 8.023, 12.021], [2.269, 1.409, 2.475], [8.991, 4.531, 11.122], [9.281, 11.574, 12.327]], "Si": [[10.602, 7.69, 2.596], [3.982, 6.672, 5.224], [8.946, 2.603, 3.492], [4.203, 10.574, 12.346], [1.727, 6.307, 10.92], [10.0, 0.912, 5.409], [11.95, 6.889, 12.114], [0.393, 1.09, 10.253]]}}, "run_times": ["a learned potential's quench at 0.5 K/ps in LAMMPS, 4 melts to a run, 4 runs (400 atoms): 5,071 to 6,707 s each on 4 vCPUs (AMD EPYC, Intel Xeon).", "a learned potential's quench of 6 small cells in LAMMPS (80 atoms): 286 s on 4 vCPUs (AMD EPYC).", "r²SCAN-D3 relaxation, 6 runs (78 to 80 atoms): 47 to 226 s each on 16 vCPUs (AMD EPYC, Intel Xeon).", "r²SCAN-D3 single point, 6 runs (78 to 80 atoms): 17 to 38 s each on 16 vCPUs (AMD EPYC, Intel Xeon).", "HSE06 single point, 6 runs (78 to 80 atoms): 23 to 70 s each on 16 vCPUs (AMD EPYC, Intel Xeon)."]}